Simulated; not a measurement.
{"material": "P6₃/mmc MoSe₂(0001) on P3₁21 Te(10-10)", "family": "junctions of semiconductors and insulators", "design": {"substrate": "Te", "film": "MoSe2", "fit": 1}, "method": "One abrupt interface between two stoichiometric slabs in vacuum, at 0 K, with the film strained to the substrate. Indices are on the axes of each space group's standard setting. Each crystal was relaxed beforehand in r²SCAN+rVV10 in VASP. The learned potential PET-MAD ranked its faces and endings, and with D3 chose the arrangement, and but for magnetic metals and some other magnets set the film's thinning and inner displacements and each slab's far face, which DFT holds as they are. r²SCAN+rVV10 in our DFT code (PAW, 480 eV, dipole correction) relaxed up to 6 Å on each side of the interface, and the same atoms of each slab alone, for up to three pairs of endings. The values are those of the pair with the highest work of separation less the cost of its two cuts, which is the potential's less what the bare slabs gain in DFT. Band edges are those of the unstrained bulk crystals in HSE06, plus any spin–orbit shift from r²SCAN in VASP, lined up by the atoms' potentials in each slab's middle, and followed to the interface along any field there.", "check_against_measurements": {"summary": "The valence offsets were compared with published measurements on 103 pairs, whatever face was measured, and the conduction offsets on 40, many of them derived from measured gaps. They were 0.91 and 0.93 eV off (root mean square). Half of the valence offsets were within 0.38 eV, but 19 missed by over 1 eV, and the worst by 3.9 eV. Sorted afterwards, those with a face that is said to be made neutral by a partly filled plane, or with a warning of a field, did no better than predicting no change, and those with a gap of over 6 eV were about 1.2 eV off. The work and the dipole are unchecked. About a fifth of the library was added after this comparison: most of its magnets, ordered alloys and semimetals, every crystal of over 24 atoms, and those with Pr, Nd or a noble gas.", "properties": {"valence offset": {"bar": "missed, with a mean error in a change of 0.92 eV, against a bar of 0.35 and 1.76 for predicting no change", "least_change_taken_as_resolved": "0.95 eV"}, "conduction offset": {"bar": "missed, with a mean error in a change of 0.70 eV, against a bar of 0.35 and 1.42 for predicting no change", "least_change_taken_as_resolved": "0.95 eV"}}}, "warnings": ["Nothing tests how far the two crystals would react in time, or whether this interface could be grown. Other faces, endings or oxygen contents can give very different values."], "substrate": {"formula": "Te", "space_group": "P3_121", "lattice_lengths_A": [4.467, 4.467, 5.95], "face": "(10-10)", "cells_in_the_ending": 1, "outer_planes_before_relaxing": "Te, Te at 1.0 Å, Te at 2.1 Å", "hse06_gap_eV": 0.41, "r2scan_rvv10_gap_without_spin_orbit_coupling_eV": 0.34, "spin_orbit_coupling_included": true, "bare_ionisation_energy_eV": 4.7, "bare_electron_affinity_eV": 4.29}, "film": {"formula": "MoSe2", "space_group": "P6_3/mmc", "lattice_lengths_A": [3.31, 3.31, 13.126], "face": "(0001)", "cells_in_the_ending": 1, "outer_planes_before_relaxing": "Se, Mo at 1.7 Å", "on_the_relaxed_bare_face": "each element's outermost atom lies at a depth of 0.0 Å for Se and 1.6 Å for Mo", "note": "The lattice lengths are the unstrained crystal's, and the bare levels the strained film's.", "hse06_gap_eV": 1.4, "r2scan_rvv10_gap_without_spin_orbit_coupling_eV": 1.0, "spin_orbit_coupling_included": true, "bare_ionisation_energy_eV": 5.5, "bare_electron_affinity_eV": 4.1}, "fit": "8 cells of MoSe₂(0001) on 3 of Te(10-10), with [1-100] along [0001], in 79.7 Å² and 150 atoms; the film is strained by +3.8% and +1.2% in the plane and −1.2% along its normal", "values": {"valence_offset_eV": -0.74, "conduction_offset_eV": 0.25, "work_of_separation_J_per_m2": 0.29, "shortest_distance_across_A": 3.43, "interface_dipole_eV": 0.06, "alignment": "straddling (type I), with the lower conduction edge in Te and the higher valence edge in Te"}, "standard_errors": {}, "definitions": {"valence_offset_eV": "The film's valence edge less the substrate's.", "conduction_offset_eV": "The film's conduction edge less the substrate's.", "work_of_separation_J_per_m2": "The energy to part the interface into two relaxed slabs, with the film still strained.", "shortest_distance_across_A": "The shortest distance between an atom of the substrate and one of the film.", "interface_dipole_eV": "How far joining raises the film's levels against the substrate's, from where a common vacuum level puts them."}, "search": ["the learned potential PET-MAD, with D3's dispersion, relaxed 32 placings, and has a work of separation of 0.29 J/m² for this one", "Te ends, before relaxing and in one cell of its face, in Te, Te at 1.0 Å, Te at 2.1 Å", "MoSe₂ ends, before relaxing and in one cell of its face, in Se, Mo at 1.7 Å"], "other_endings": [], "bonding": "shortest distance across 3.43 Å (Se–Te, the film's atom first); contacts within 1.17 times their covalent radii and 0.7 Å of both atoms' shortest: none", "structure": {"cell_A": [[0.0, 5.95, 0.0], [-13.4, 0.0, 0.0], [0.0, 0.0, 60.48]], "symbols": "Te Te Te Te Te Te Te Te Te Te Te Te Te Te Te Te Te Te Te Te Te Te Te Te Te Te Te Te Te Te Te Te Te Te Te Te Te Te Te Te Te Te Te Te Te Te Te Te Te Te Te Te Te Te Se Mo Se Se Mo Se Se Mo Se Se Mo Se Se Mo Se Se Mo Se Se Mo Se Se Mo Se Se Mo Se Se Mo Se Se Mo Se Se Mo Se Se Mo Se Se Mo Se Se Mo Se Se Mo Se Se Mo Se Se Mo Se Se Mo Se Se Mo Se Se Mo Se Se Mo Se Se Mo Se Se Mo Se Se Mo Se Se Mo Se Se Mo Se Se Mo Se Se Mo Se Se Mo Se Se Mo Se Se Mo Se", "substrate_atoms": 54, "positions_from_the_learned_potential_A": [[-6.18, 5.84, 6.56], [-7.86, 1.9, 7.48], [-6.12, 3.88, 8.59], [-8.36, 5.94, 10.48], [-5.65, 1.98, 11.5], [-8.34, 3.97, 12.52], [-6.11, 0.0, 14.34], [-7.88, 1.98, 15.37], [-6.11, 3.97, 16.39], [-8.34, 0.0, 18.21], [-5.65, 1.98, 19.23], [-8.34, 3.97, 20.26], [-6.11, 0.0, 22.08], [-7.88, 1.98, 23.1], [-6.13, 3.98, 24.12], [-8.41, 0.09, 25.99], [-5.71, 2.03, 27.1], [-8.45, 4.1, 28.02], [-1.72, 5.84, 6.56], [-3.4, 1.9, 7.48], [-1.65, 3.88, 8.59], [-3.89, 5.94, 10.48], [-1.18, 1.98, 11.5], [-3.87, 3.97, 12.52], [-1.64, 0.0, 14.34], [-3.42, 1.98, 15.37], [-1.64, 3.97, 16.39], [-3.87, 0.0, 18.21], [-1.18, 1.98, 19.23], [-3.87, 3.97, 20.26], [-1.64, 0.0, 22.08], [-3.42, 1.98, 23.1], [-1.66, 3.98, 24.12], [-3.94, 0.07, 26.02], [-1.21, 2.04, 27.12], [-4.05, 4.07, 28.04], [-10.65, 5.84, 6.56], [-12.33, 1.9, 7.48], [-10.58, 3.88, 8.59], [-12.83, 5.94, 10.48], [-10.12, 1.98, 11.5], [-12.81, 3.97, 12.52], [-10.57, 0.0, 14.34], [-12.35, 1.98, 15.37], [-10.57, 3.97, 16.39], [-12.81, 0.0, 18.21], [-10.12, 1.98, 19.23], [-12.81, 3.97, 20.26], [-10.57, 0.0, 22.08], [-12.35, 1.98, 23.1], [-10.6, 3.98, 24.13], [-12.87, 0.08, 26.0], [-10.15, 2.06, 27.12], [-12.91, 4.06, 28.01], [-5.23, 4.75, 53.92], [-3.55, 5.76, 52.29], [-5.23, 4.75, 50.66], [-3.55, 5.78, 47.43], [-5.23, 4.78, 45.79], [-3.55, 5.78, 44.16], [-5.24, 4.77, 40.95], [-3.57, 5.77, 39.31], [-5.24, 4.77, 37.68], [-3.56, 5.82, 34.45], [-5.23, 4.82, 32.82], [-3.55, 5.83, 31.2], [-8.58, 4.75, 53.92], [-6.9, 5.76, 52.29], [-8.58, 4.75, 50.66], [-6.9, 5.78, 47.43], [-8.58, 4.78, 45.79], [-6.9, 5.78, 44.16], [-8.59, 4.77, 40.95], [-6.92, 5.77, 39.31], [-8.59, 4.77, 37.68], [-6.91, 5.81, 34.45], [-8.58, 4.81, 32.82], [-6.9, 5.81, 31.19], [-6.9, 1.78, 53.92], [-5.23, 2.78, 52.29], [-6.91, 1.78, 50.66], [-5.23, 2.8, 47.43], [-6.9, 1.8, 45.79], [-5.23, 2.8, 44.16], [-6.92, 1.8, 40.95], [-5.24, 2.8, 39.31], [-6.92, 1.8, 37.68], [-5.23, 2.85, 34.45], [-6.91, 1.83, 32.83], [-5.23, 2.84, 31.2], [-11.93, 4.75, 53.92], [-10.25, 5.76, 52.29], [-11.93, 4.75, 50.66], [-10.25, 5.78, 47.43], [-11.93, 4.78, 45.79], [-10.25, 5.78, 44.16], [-11.94, 4.77, 40.95], [-10.27, 5.77, 39.31], [-11.94, 4.77, 37.68], [-10.26, 5.81, 34.45], [-11.93, 4.82, 32.83], [-10.26, 5.81, 31.2], [-10.25, 1.78, 53.92], [-8.58, 2.78, 52.29], [-10.26, 1.78, 50.66], [-8.58, 2.8, 47.43], [-10.25, 1.8, 45.79], [-8.58, 2.8, 44.16], [-10.27, 1.8, 40.95], [-8.59, 2.8, 39.31], [-10.27, 1.8, 37.68], [-8.58, 2.84, 34.45], [-10.26, 1.83, 32.84], [-8.58, 2.82, 31.21], [-1.88, 4.75, 53.92], [-0.2, 5.76, 52.29], [-1.88, 4.75, 50.66], [-0.2, 5.78, 47.43], [-1.88, 4.78, 45.79], [-0.2, 5.78, 44.16], [-1.89, 4.77, 40.95], [-0.22, 5.77, 39.31], [-1.89, 4.77, 37.68], [-0.21, 5.82, 34.45], [-1.88, 4.82, 32.83], [-0.21, 5.84, 31.21], [-0.2, 1.78, 53.92], [-11.93, 2.78, 52.29], [-0.21, 1.78, 50.66], [-11.93, 2.8, 47.43], [-0.2, 1.8, 45.79], [-11.93, 2.8, 44.16], [-0.22, 1.8, 40.95], [-11.94, 2.8, 39.31], [-0.22, 1.8, 37.68], [-11.93, 2.84, 34.46], [-0.21, 1.85, 32.84], [-11.93, 2.83, 31.21], [-3.55, 1.78, 53.92], [-1.88, 2.78, 52.29], [-3.56, 1.78, 50.66], [-1.88, 2.8, 47.43], [-3.55, 1.8, 45.79], [-1.88, 2.8, 44.16], [-3.57, 1.8, 40.95], [-1.89, 2.8, 39.31], [-3.57, 1.8, 37.68], [-1.88, 2.85, 34.46], [-3.55, 1.85, 32.83], [-1.88, 2.85, 31.2]], "relaxed_positions_A": [[-6.18, 5.84, 6.56], [-7.86, 1.9, 7.48], [-6.12, 3.88, 8.59], [-8.36, 5.94, 10.48], [-5.65, 1.98, 11.5], [-8.34, 3.97, 12.52], [-6.11, 0.0, 14.34], [-7.88, 1.98, 15.37], [-6.11, 3.97, 16.39], [-8.34, 0.0, 18.21], [-5.65, 1.98, 19.23], [-8.34, 3.97, 20.26], [-6.11, 0.0, 22.08], [-7.88, 1.98, 23.1], [-6.13, 3.98, 24.13], [-8.4, 0.07, 25.99], [-5.71, 2.02, 27.06], [-8.45, 4.08, 28.0], [-1.72, 5.84, 6.56], [-3.4, 1.9, 7.48], [-1.65, 3.88, 8.59], [-3.89, 5.94, 10.48], [-1.18, 1.98, 11.5], [-3.87, 3.97, 12.52], [-1.64, 0.0, 14.34], [-3.42, 1.98, 15.37], [-1.64, 3.97, 16.39], [-3.87, 0.0, 18.21], [-1.18, 1.98, 19.23], [-3.87, 3.97, 20.26], [-1.64, 0.0, 22.08], [-3.42, 1.98, 23.1], [-1.66, 3.98, 24.12], [-3.92, 0.06, 26.01], [-1.22, 2.02, 27.08], [-4.03, 4.05, 28.01], [-10.65, 5.84, 6.56], [-12.33, 1.9, 7.48], [-10.58, 3.88, 8.59], [-12.83, 5.94, 10.48], [-10.12, 1.98, 11.5], [-12.81, 3.97, 12.52], [-10.57, 0.0, 14.34], [-12.35, 1.98, 15.37], [-10.57, 3.97, 16.39], [-12.81, 0.0, 18.21], [-10.12, 1.98, 19.23], [-12.81, 3.97, 20.26], [-10.57, 0.0, 22.08], [-12.35, 1.98, 23.1], [-10.59, 3.98, 24.13], [-12.86, 0.07, 25.99], [-10.16, 2.05, 27.09], [-12.9, 4.04, 27.98], [-5.22, 4.77, 53.88], [-3.55, 5.77, 52.25], [-5.22, 4.77, 50.63], [-3.55, 5.79, 47.39], [-5.22, 4.79, 45.76], [-3.55, 5.8, 44.12], [-5.23, 4.79, 40.91], [-3.56, 5.79, 39.28], [-5.23, 4.79, 37.65], [-3.56, 5.82, 34.44], [-5.23, 4.81, 32.8], [-3.55, 5.83, 31.18], [-8.57, 4.77, 53.88], [-6.9, 5.77, 52.25], [-8.57, 4.77, 50.63], [-6.9, 5.79, 47.39], [-8.57, 4.79, 45.76], [-6.9, 5.8, 44.12], [-8.58, 4.79, 40.91], [-6.91, 5.79, 39.28], [-8.58, 4.79, 37.65], [-6.91, 5.8, 34.44], [-8.58, 4.81, 32.8], [-6.91, 5.81, 31.17], [-6.9, 1.8, 53.88], [-5.22, 2.8, 52.25], [-6.9, 1.8, 50.63], [-5.22, 2.82, 47.39], [-6.9, 1.82, 45.76], [-5.22, 2.82, 44.12], [-6.91, 1.82, 40.91], [-5.23, 2.82, 39.28], [-6.91, 1.82, 37.65], [-5.23, 2.84, 34.44], [-6.9, 1.83, 32.82], [-5.23, 2.83, 31.19], [-11.92, 4.77, 53.88], [-10.25, 5.77, 52.25], [-11.92, 4.77, 50.63], [-10.25, 5.79, 47.39], [-11.92, 4.79, 45.76], [-10.25, 5.8, 44.12], [-11.93, 4.79, 40.91], [-10.26, 5.79, 39.28], [-11.93, 4.79, 37.65], [-10.25, 5.8, 34.44], [-11.93, 4.81, 32.81], [-10.26, 5.81, 31.17], [-10.25, 1.8, 53.88], [-8.57, 2.8, 52.25], [-10.25, 1.8, 50.63], [-8.57, 2.82, 47.39], [-10.25, 1.82, 45.76], [-8.57, 2.82, 44.12], [-10.26, 1.82, 40.91], [-8.58, 2.82, 39.28], [-10.26, 1.82, 37.65], [-8.58, 2.83, 34.44], [-10.26, 1.82, 32.82], [-8.58, 2.81, 31.19], [-1.87, 4.77, 53.88], [-0.2, 5.77, 52.25], [-1.87, 4.77, 50.63], [-0.2, 5.79, 47.39], [-1.87, 4.79, 45.76], [-0.2, 5.8, 44.12], [-1.88, 4.79, 40.91], [-0.21, 5.79, 39.28], [-1.88, 4.79, 37.65], [-0.21, 5.81, 34.45], [-1.88, 4.82, 32.81], [-0.21, 5.83, 31.19], [-0.2, 1.8, 53.88], [-11.92, 2.8, 52.25], [-0.2, 1.8, 50.63], [-11.92, 2.82, 47.39], [-0.2, 1.82, 45.76], [-11.92, 2.82, 44.12], [-0.21, 1.82, 40.91], [-11.93, 2.82, 39.28], [-0.21, 1.82, 37.65], [-11.93, 2.84, 34.45], [-0.21, 1.84, 32.82], [-11.93, 2.83, 31.19], [-3.55, 1.8, 53.88], [-1.87, 2.8, 52.25], [-3.55, 1.8, 50.63], [-1.87, 2.82, 47.39], [-3.55, 1.82, 45.76], [-1.87, 2.82, 44.12], [-3.56, 1.82, 40.91], [-1.88, 2.82, 39.28], [-3.56, 1.82, 37.65], [-1.88, 2.85, 34.45], [-3.55, 1.85, 32.82], [-1.88, 2.84, 31.18]], "largest_force_eV_per_A": 0.019}, "run_times": ["structure search with the learned potential PET-MAD and D3 (150 atoms): 178 s on 16 vCPUs (AMD EPYC).", "r²SCAN+rVV10 potentials and edges of a bulk crystal in our DFT code, 2 runs (3 to 6 atoms): 4 to 5 s each on 16 vCPUs (AMD EPYC).", "HSE06 band edges of a bulk crystal in our DFT code, 2 runs (3 to 6 atoms): 7 to 9 s each on 16 vCPUs (AMD EPYC).", "r²SCAN+rVV10 relaxation of a slab in our DFT code, 3 runs (54 to 150 atoms): 58 to 809 s each on 16 vCPUs (AMD EPYC, Intel Xeon).", "r²SCAN+rVV10 single point of a slab in our DFT code, 3 runs (54 to 150 atoms): 57 to 294 s each on 16 vCPUs (Intel Xeon)."]}